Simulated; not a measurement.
{"formula": "Y2ScSbO7", "space_group": "Imma", "property": "orbital make-up of the electronic states", "method": {"name": "r²SCAN, with Löwdin's projections of the states", "program": "our DFT code", "known_error": "In our tests on 61 crystals, our DFT code and VASP agreed within 0.05 eV on a centre and 1 point on a share nine times in ten, but another choice of orbitals often changes a share by 10 to 60% of itself, and typically moves a centre by 0.1 eV, or by 0.3 for an early metal's d and 0.7 for a metal's p."}, "notes": ["Our DFT code projects the states on free atoms' orbitals, made orthogonal by Löwdin's method, and our own script averages over energy, so counts and shares are approximate.", "A shell's centre is the mean energy of the middle 80% of its filled states, over all its element's atoms, and its marks are the means around their 10% and 90% points. Its count includes its share of the bonds, so a formally empty shell has one too.", "What a shell has below the lowest energy that is counted, as in the 2s bands of N, O and F, is left out, so its count can be short.", "Energies are from the valence-band top, and states are counted down to −12 eV, or −17 for Sb 5s. A shell may have gaps between its marks, so its centre is a mean and needn't be a level. Weight in a distant band can pull a mark far out, and the centre too.", "The shares of the highest filled and the lowest empty state are means over any states that are degenerate with them. Those within 0.3 eV can differ, since a flatter band nearby can outweigh that state.", "The rest of the states lies in shells that aren't named, such as most elements' outer s, or in no orbital, as between the atoms. Most metals' empty p shells aren't projected on, so their neighbours' counts and shares take in part of that weight.", "The d shells of Y and Sc are wide enough to take in part of the neighbours' states, so their weight in the filled states can be too high.", "These states are calculated without spin–orbit coupling, which would split Sb 5p.", "The remaining notes are on the crystal's structure and ground state.", "The gap in r²SCAN is typically 20 to 30% too narrow, by our tests."], "values": {"filled_shells": {"Y 4d": {"electrons_per_atom": 1.1, "centre_eV": -2.87, "lower_mark_eV": -4.5, "upper_mark_eV": -1.4}, "Sc 3d": {"electrons_per_atom": 1.2, "centre_eV": -2.59, "lower_mark_eV": -4.7, "upper_mark_eV": -1.1}, "Sb 5s": {"electrons_per_atom": 0.7, "centre_eV": -8.18, "lower_mark_eV": -8.9, "upper_mark_eV": -5.5}, "Sb 5p": {"electrons_per_atom": 1.0, "centre_eV": -4.94, "lower_mark_eV": -6.5, "upper_mark_eV": -3.1}, "O 2p": {"electrons_per_atom": 5.0, "centre_eV": -2.44, "lower_mark_eV": -4.9, "upper_mark_eV": -0.9}}, "shares_within_0.3_eV_of_the_valence_band_top_percent": {"O 2p": 96, "Y 4d": 1, "Sc 3d": 1, "the rest": 2}, "shares_within_0.3_eV_of_the_conduction_band_bottom_percent": {"Sb 5s": 31, "O 2p": 23, "Sc 3d": 15, "Y 4d": 12, "the rest": 20}, "shares_of_the_highest_filled_state_percent": {"O 2p": 98, "the rest": 2}, "shares_of_the_lowest_empty_state_percent": {"Sb 5s": 31, "O 2p": 21, "Sc 3d": 12, "Y 4d": 11, "the rest": 26}}, "structure": {"cell": {"a": 7.274, "b": 7.374, "c": 10.327}, "sites": [["Y", "4a", 0, 0, 0], ["Y", "4c", 0.25, 0.25, 0.25], ["Sc", "4d", 0.25, 0.25, 0.75], ["Sb", "4b", 0, 0, 0.5], ["O", "4e", 0, 0.25, 0.1293], ["O", "4e", 0, 0.25, 0.4281], ["O", "4e", 0, 0.25, 0.8495], ["O", "16j", 0.2006, 0.0291, 0.6255]], "relaxed_in": "r²SCAN", "starting_structure": "a guess, made by putting other elements into another crystal's structure, and relaxing or resizing it with learned potentials"}, "ground_state": {"method": "r²SCAN", "program": "our DFT code", "energy_above_hull_meV_per_atom": 0, "magnetic_order": "none"}, "run_times": {"this_property": ["Our DFT code, r²SCAN single point with density of states (22 atoms, 5×5×5 k-mesh, 10×10×10 k-mesh for the density of states): 42 s on 16 vCPUs (AMD EPYC)."]}}